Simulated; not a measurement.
{"series": "Adsorption of the chlorosilanes on fluorinated rutile SnO₂(110), with 4.7 terminal F and 4.7 bridging F per nm², beyond DFT", "what_changes": "the number of Cl", "about": "These values are gathered from the members' own records, and the series may have further members that aren't given here. A pair of members is compared in the methods that have both. The methods disagree on it if two put it in opposite orders, each by more than any stated margin, and it's otherwise too close to tell if one is within that margin. Signs are counted likewise. A percentage is null where the mean size is within the margin. Agreement between methods doesn't show that they're right.", "quantities": [{"quantity": "adsorption energy, in eV", "methods_and_checks": ["Plane-wave PAW DFT, with one adsorbate in a periodic slab's cell. A learned potential proposed the poses, r²SCAN+rVV10 relaxed the best, and the other functionals took its lowest structure, which they relaxed again on metals and left as it was elsewhere, so another form may be lower in them. Each value is for the lowest structure found in which the adsorbate stays whole, counted from the clean slab and the free adsorbate, and is negative for binding. A member that reacted in every start, or in effect in its lowest structure, is missing. Reactions weren't searched for and no barrier was calculated, so a member with no remark on a lower product may be only metastable too. Members can also differ in their cell, as each one's coverage shows, and unlike surfaces in their slab's thickness and in how fully they're ended. The methods beyond DFT are single points on r²SCAN+rVV10's structures. The RPA takes the whole slab and PBEsol's orbitals, and rSE adds renormalised single excitations. A CCSD(T)-corrected value is RPA+rSE's on the slab, or failing that r²SCAN+rVV10's, plus CCSD(T)'s difference from it on a capped cluster."], "members": [{"member": "SiH4", "note": "0.8 per nm²; no bond to the surface; the search also met a lower product of a reaction, at -1.65 eV in r²SCAN+rVV10; that product may have a partly filled band, so its energy may depend more than usual on the coverage; in r²SCAN+rVV10 its class is unchecked against measurements; its own record has a doubt; in RPA+rSE its class is unchecked against measurements; a value beyond DFT has a doubt", "RPA+rSE": -0.22, "RPA": -0.09, "r²SCAN+rVV10": -0.22, "rev-vdW-DF2": -0.19, "RPBE-D3": -0.18, "HSE06-D3": -0.26, "ωB97M-V": -0.23}, {"member": "SiCl4", "note": "0.8 per nm²; no bond to the surface; the search also met a lower product of a reaction, at -1.22 eV in r²SCAN+rVV10; in r²SCAN+rVV10 its class is unchecked against measurements; in RPA+rSE its class is unchecked against measurements", "RPA+rSE": -0.42, "RPA": -0.29, "r²SCAN+rVV10": -0.45, "rev-vdW-DF2": -0.35, "RPBE-D3": -0.35, "HSE06-D3": -0.53, "ωB97M-V": -0.46}], "agreement": {"margin": 0.05, "all methods": {"on_each_member's_sign": {"agree": 2, "disagree": 0}, "on_each_pair's_order": {"agree": 1, "disagree": 0}}, "RPA against RPA+rSE": {"on_each_member's_sign": {"agree": 2, "disagree": 0}, "on_each_pair's_order": {"agree": 1, "disagree": 0}, "mean_difference": 0.13, "mean_absolute_difference_as_percent_of_the_mean_size": 40.6, "mean_absolute_difference_in_changes_between_members_as_percent_of_their_mean_size": 0.0}, "r²SCAN+rVV10 against RPA+rSE": {"on_each_member's_sign": {"agree": 2, "disagree": 0}, "on_each_pair's_order": {"agree": 1, "disagree": 0}, "mean_difference": -0.015, "mean_absolute_difference_as_percent_of_the_mean_size": 4.7, "mean_absolute_difference_in_changes_between_members_as_percent_of_their_mean_size": 15.0}, "rev-vdW-DF2 against RPA+rSE": {"on_each_member's_sign": {"agree": 2, "disagree": 0}, "on_each_pair's_order": {"agree": 1, "disagree": 0}, "mean_difference": 0.05, "mean_absolute_difference_as_percent_of_the_mean_size": 15.6, "mean_absolute_difference_in_changes_between_members_as_percent_of_their_mean_size": 20.0}, "RPBE-D3 against RPA+rSE": {"on_each_member's_sign": {"agree": 2, "disagree": 0}, "on_each_pair's_order": {"agree": 1, "disagree": 0}, "mean_difference": 0.055, "mean_absolute_difference_as_percent_of_the_mean_size": 17.2, "mean_absolute_difference_in_changes_between_members_as_percent_of_their_mean_size": 15.0}, "HSE06-D3 against RPA+rSE": {"on_each_member's_sign": {"agree": 2, "disagree": 0}, "on_each_pair's_order": {"agree": 1, "disagree": 0}, "mean_difference": -0.075, "mean_absolute_difference_as_percent_of_the_mean_size": 23.4, "mean_absolute_difference_in_changes_between_members_as_percent_of_their_mean_size": 35.0}, "ωB97M-V against RPA+rSE": {"on_each_member's_sign": {"agree": 2, "disagree": 0}, "on_each_pair's_order": {"agree": 1, "disagree": 0}, "mean_difference": -0.025, "mean_absolute_difference_as_percent_of_the_mean_size": 7.8, "mean_absolute_difference_in_changes_between_members_as_percent_of_their_mean_size": 15.0}}}]}